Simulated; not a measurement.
{"series": "Pairs of an interstitial Ni with a defect on a site of Si in silicon, at the charge +2", "what_changes": "the partner", "about": "These values are gathered from the members' own records, and the series may have further members that aren't given here. A pair of members is compared in the methods that have both. The methods disagree on it if two put it in opposite orders, each by more than any stated margin, and it's otherwise too close to tell if one is within that margin. Signs are counted likewise. A percentage is null where the mean size is within the margin. Agreement between methods doesn't show that they're right.", "quantities": [{"quantity": "the relaxation volume with the Fermi level tied to the conduction band's edge, in Å³", "methods_and_checks": ["Plane-wave PAW DFT, from supercells' stresses, with each method on its own lattice. Against measurements, and as a share of their mean size, HSE06 missed the volumes of 12 dopants in Si, Ge, GaAs and diamond by 20% on average, the pressure shifts of 16 levels in Si, Ge, GaAs and InP by 19%, and the traceless dipoles of 6 defects in Si and diamond by 26%, with every clear sign right. Most of those levels' shifts are largely the band's own. No other host was checked, and so no oxide or nitride."], "members": [{"member": "S on a site of Si", "HSE06": 1.2, "DD-r²SCAN": 1.3, "r²SCAN": 1.4}, {"member": "Se on a site of Si", "HSE06": 5.1, "DD-r²SCAN": 5.3, "r²SCAN": 5.4}], "agreement": {"margin": 0.7, "all methods": {"on_each_member's_sign": {"agree": 2, "disagree": 0}, "on_each_pair's_order": {"agree": 1, "disagree": 0}}, "DD-r²SCAN against HSE06": {"on_each_member's_sign": {"agree": 2, "disagree": 0}, "on_each_pair's_order": {"agree": 1, "disagree": 0}, "mean_difference": 0.15, "mean_absolute_difference_as_percent_of_the_mean_size": 4.8, "mean_absolute_difference_in_changes_between_members_as_percent_of_their_mean_size": 2.6}, "r²SCAN against HSE06": {"on_each_member's_sign": {"agree": 2, "disagree": 0}, "on_each_pair's_order": {"agree": 1, "disagree": 0}, "mean_difference": 0.25, "mean_absolute_difference_as_percent_of_the_mean_size": 7.9, "mean_absolute_difference_in_changes_between_members_as_percent_of_their_mean_size": 2.6}}}]}